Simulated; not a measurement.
{"formula": "ZnTaNbO6", "space_group": "P2_12_12", "property": "band gap", "method": {"name": "HSE06, without phonons or spin–orbit coupling, but for the values that name the coupling", "program": "dft"}, "notes": ["HSE06's band edges were sought on its k-mesh, at points where the ground state's bands lie at or near their edges, and where its own levels pointed to a narrower gap. So a place that symmetry doesn't fix is usually taken from those bands, and is only rough.", "The change that spin–orbit coupling makes to the gap is from HSE06 made self-consistent with it.", "Coordinates of k are in the reciprocal axes of the conventional cell."], "values": {"band_gap_eV": 5.08, "gap_type": "indirect", "valence_top_at": "near k = (0.29, 0, 0.24)", "conduction_bottom_at": "near k = (0.4, 0, 0)", "least_direct_gap_eV": 5.11, "least_direct_gap_at": "near k = (0.29, 0, 0.24)", "band_gap_with_spin_orbit_eV": 5.06, "gap_type_with_spin_orbit": "indirect, but nearly direct", "least_direct_gap_with_spin_orbit_eV": 5.09}, "structure": {"cell": {"a": 5.029, "b": 14.191, "c": 5.734}, "sites": [["Zn", "2a", 0, 0, 0.0753], ["Zn", "2b", 0, 0.5, 0.5899], ["Ta", "4c", 0.0059, 0.3392, 0.0727], ["Nb", "4c", 0.0057, 0.1589, 0.566], ["O", "4c", 0.1628, 0.0792, 0.3651], ["O", "4c", 0.1637, 0.4202, 0.8691], ["O", "4c", 0.1652, 0.7437, 0.3739], ["O", "4c", 0.1701, 0.7548, 0.8752], ["O", "4c", 0.1791, 0.096, 0.8525], ["O", "4c", 0.1792, 0.4039, 0.3563]], "relaxed_in": "r²SCAN", "starting_structure": "a guess, made by putting other elements into another crystal's structure, and relaxing or resizing it with learned potentials"}, "ground_state": {"method": "r²SCAN", "program": "dft", "energy_above_hull_meV_per_atom": 0, "band_gap_eV": 3.91, "band_gap_with_spin_orbit_eV": 3.89, "magnetic_order": "none"}, "notes_on_the_results": {"on_the_method": {"known_error": "In our tests on 35 oxides of early transition metals to which it gave over 4 eV, HSE06's gap was always wider than the measured one, mostly an edge of absorption, by 1.0 eV on average."}}, "run_times": {"this_property": ["HSE06 single point with band energies, 2 runs (36 atoms): 43 s (12 k-points, bands at 3 k-points) and 50 s (18 k-points, bands at 9 k-points) on 16 vCPUs (AMD EPYC).", "HSE06+SOC single point with band energies (36 atoms, 12 k-points, bands at 3 k-points): 3.8 min on 32 vCPUs (AMD EPYC).", "Together these used 2.4 vCPU-hours."]}}